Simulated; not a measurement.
{"material": "Fm-3m ThN(100) on Pm-3m Mg₃NF₃(100)", "family": "metals on semiconductors and insulators", "design": {"substrate": "Mg3NF3", "film": "ThN", "fit": 1}, "method": "One abrupt interface between two stoichiometric slabs in vacuum, at 0 K, with the film strained to the substrate. Each crystal was relaxed beforehand in r²SCAN+rVV10 in VASP. The learned potential PET-MAD ranked its faces and endings, and with D3 chose the arrangement, and but for a ferromagnet set the film's thinning and inner displacements and each slab's far face, which DFT holds as they are. r²SCAN+rVV10 in our DFT code (PAW, 480 eV, dipole correction) relaxed up to 6 Å on each side of the interface, and the same atoms of each slab alone, for up to three pairs of endings. The values are those of the pair with the highest work of separation less what its two cuts cost in the potential. Band edges are those of the unstrained bulk crystals in HSE06, plus any spin–orbit shift from r²SCAN in VASP, lined up by the atoms' potentials in each slab's middle, and followed to the interface along any field there.", "check_against_measurements": {"summary": "The barriers were compared with published measurements on 249 pairs, whatever face was measured and with a pair's two barriers related by its measured gap, and were 0.45 eV off for electrons and 0.53 for holes (root mean square), with the largest misses on wide gaps. Their differences between two substrates under one metal beat predicting none, though for electrons only narrowly without the gaps of over 5 eV, but those between two metals on one substrate didn't: they were 0.44 eV off against 0.38, though 70% of those measured at 0.2 eV or more had the right sign. The works were compared with those of 62 pairs, mostly from liquid drops on ceramics or glass and then raised by 28% (the median by which the solid metals' calculated surface energies exceed their liquids' measured surface tensions), and were 0.76 J/m² too high on average, most of all on nitrides, SiC and diamond, and their differences were worse than predicting none (1.04 against 0.54 J/m²). The dipole is unchecked. Where two metals' barriers were calculated to differ by 0.65 eV or more, the measured difference was typically a third of that, so a ranking of metals is the calculation's, and may not hold in real contacts. The 25 electron barriers that were calculated at 0.6 eV or less, with 1.5 eV or more for holes, were 0.5 eV too low on average. About a fifth of the library was added after this comparison: most of its magnets, ordered alloys and semimetals, every crystal of over 24 atoms, and those with Pr, Nd or a noble gas. Eleven electron barriers with those metals, seven of them Cr's, were then 0.77 eV off, or 0.43 without Cr on BN, which was 2.2 eV too low. Three more were stopped unfinished.", "properties": {"electron barrier": {"bar": "missed, with an error in a change of substrate of 0.63 eV, against a bar of 0.40 and 1.31 for predicting no change", "least_change_taken_as_resolved": "0.65 eV"}, "hole barrier": {"bar": "missed, with an error in a change of substrate of 0.80 eV, against a bar of 0.40 and 1.71 for predicting no change", "least_change_taken_as_resolved": "0.8 eV"}}, "failed": {"a barrier's change between two metals on one substrate": "an error of 0.44 eV, against a bar of 0.40 and 0.38 for predicting no change", "work of separation": "an error in a change of 1.04 J/m², against a bar of 0.45 and 0.54 for predicting no change"}}, "known_limit": "Against measurements of liquid metals on crystals with a gap, this method's works of separation did worse than predicting no change. They are those of ideal, clean faces, and can be many times the measured ones, above all on diamond, SiC and nitrides. Where a line on other endings gives only their values, their warnings weren't printed. Such an ending may have a field, charge in its bands, next to no gap or rearranged atoms, as about half of those in a test of junctions did.", "warnings": ["Nothing tests whether the two crystals would react, or whether this interface could be grown. Other faces, endings or oxygen contents can give very different values."], "substrate": {"formula": "Mg3NF3", "space_group": "Pm-3m", "lattice_lengths_A": [4.181, 4.181, 4.181], "face": "(100)", "cells_in_the_ending": 1, "outer_planes_before_relaxing": "MgF₂, Mg₂NF at 2.1 Å", "hse06_gap_eV": 5.48, "spin_orbit_coupling_included": false, "bare_ionisation_energy_eV": 5.31, "bare_electron_affinity_eV": -0.17}, "film": {"formula": "ThN", "space_group": "Fm-3m", "lattice_lengths_A": [5.16, 5.16, 5.16], "face": "(100)", "cells_in_the_ending": 1, "outer_planes_before_relaxing": "ThN, ThN at 2.6 Å", "bare_work_function_eV": 2.37}, "fit": "5 cells of ThN(100) on 4 of Mg₃NF₃(100), with [031] along [010], in 69.9 Å² and 190 atoms; the film is strained by +2.5% and +2.5% in the plane and −1.5% along its normal", "values": {"electron_barrier_eV": 1.84, "hole_barrier_eV": 3.65, "work_of_separation_J_per_m2": 0.95, "shortest_distance_across_A": 2.3, "interface_dipole_eV": 0.7}, "standard_errors": {}, "definitions": {"electron_barrier_eV": "The substrate's conduction edge less the Fermi level.", "hole_barrier_eV": "The Fermi level less the substrate's valence edge.", "work_of_separation_J_per_m2": "The energy to part the interface into two relaxed slabs, with the film still strained.", "shortest_distance_across_A": "The shortest distance between an atom of the substrate and one of the film.", "interface_dipole_eV": "How far joining raises the film's levels against the substrate's, from where a common vacuum level puts them."}, "search": ["the learned potential PET-MAD, with D3's dispersion, relaxed 32 placings of 2 pairs of endings, and has a work of separation of 0.98 J/m² for this one", "Mg₃NF₃ ends, before relaxing and in one cell of its face, in MgF₂, Mg₂NF at 2.1 Å", "ThN ends, before relaxing and in one cell of its face, in ThN, ThN at 2.6 Å"], "other_endings": ["in the same DFT with Mg₃NF₃ ending in Mg₂NF, MgF₂ at 2.1 Å, which ranks 0.09 J/m² behind: electron barrier 1.91 eV, hole barrier 3.58 eV, dipole −0.09 eV and work of separation 0.86 J/m²"], "bonding": "shortest distance across 2.30 Å (N–Mg, the film's atom first); contacts within 1.17 times their covalent radii and 0.7 Å of both atoms' shortest: N–Mg 5.7 per nm² at 2.30–2.31 Å, Th–F 11.4 per nm² at 2.57–3.03 Å", "structure": {"cell_A": [[8.362, 0.0, 0.0], [0.0, 8.362, 0.0], [0.0, 0.0, 44.8]], "symbols": "Mg Mg N F Mg F F Mg Mg N F Mg F F Mg Mg N F Mg F F Mg Mg N F Mg F F Mg Mg N F Mg F F Mg Mg N F Mg F F Mg Mg N F Mg F F Mg Mg N F Mg F F Mg Mg N F Mg F F Mg Mg N F Mg F F Mg Mg N F Mg F F Mg Mg N F Mg F F Mg Mg N F Mg F F Mg Mg N F Mg F F Mg Mg N F Mg F F Mg Mg N F Mg F F Mg Mg N F Mg F F Mg Mg N F Mg F F Mg Mg N F Mg F F Mg Mg N F Mg F F Th N Th N Th N Th N Th N Th N Th N Th N Th N Th N Th N Th N Th N Th N Th N Th N Th N Th N Th N Th N Th N Th N Th N Th N Th N", "substrate_atoms": 140, "positions_from_the_learned_potential_A": [[8.36, 2.09, 6.89], [2.09, 8.36, 6.89], [2.08, 2.09, 6.92], [8.36, 8.36, 6.68], [2.09, 2.09, 9.02], [2.09, 8.36, 9.02], [8.36, 2.09, 9.02], [8.36, 2.09, 11.12], [2.09, 8.36, 11.12], [2.09, 2.09, 11.12], [8.36, 8.36, 11.13], [2.09, 2.09, 13.22], [2.09, 0.0, 13.22], [0.0, 2.09, 13.22], [0.0, 2.09, 15.31], [2.09, 0.0, 15.31], [2.09, 2.09, 15.31], [0.0, 0.0, 15.31], [2.09, 2.09, 17.4], [2.09, 0.0, 17.4], [0.0, 2.09, 17.4], [0.0, 2.09, 19.49], [2.09, 0.0, 19.49], [2.09, 2.09, 19.49], [0.0, 0.0, 19.49], [2.14, 2.11, 21.58], [2.1, 0.03, 21.62], [0.03, 2.08, 21.6], [0.06, 2.1, 23.64], [2.1, 0.06, 23.72], [2.16, 2.15, 23.71], [0.0, 0.0, 23.74], [2.21, 2.43, 25.8], [1.97, 0.12, 25.87], [0.2, 2.26, 25.74], [8.36, 6.27, 6.89], [2.09, 4.18, 6.89], [2.08, 6.27, 6.92], [8.36, 4.18, 6.68], [2.09, 6.27, 9.02], [2.09, 4.18, 9.02], [8.36, 6.27, 9.02], [8.36, 6.27, 11.12], [2.09, 4.18, 11.12], [2.09, 6.27, 11.12], [8.36, 4.18, 11.13], [2.09, 6.27, 13.22], [2.09, 4.18, 13.22], [0.0, 6.27, 13.22], [0.0, 6.27, 15.31], [2.09, 4.18, 15.31], [2.09, 6.27, 15.31], [0.0, 4.18, 15.31], [2.09, 6.27, 17.4], [2.09, 4.18, 17.4], [0.0, 6.27, 17.4], [0.0, 6.27, 19.49], [2.09, 4.18, 19.49], [2.09, 6.27, 19.49], [0.0, 4.18, 19.49], [2.08, 6.32, 21.58], [2.11, 4.21, 21.6], [8.34, 6.29, 21.6], [8.31, 6.26, 23.64], [2.08, 4.25, 23.64], [2.04, 6.34, 23.72], [0.0, 4.19, 23.59], [1.76, 6.39, 25.8], [1.92, 4.38, 25.74], [8.17, 6.1, 25.74], [4.18, 2.09, 6.89], [6.27, 8.36, 6.89], [6.27, 2.09, 6.92], [4.18, 8.36, 6.68], [6.27, 2.09, 9.02], [6.27, 8.36, 9.02], [4.18, 2.09, 9.02], [4.18, 2.09, 11.12], [6.27, 8.36, 11.12], [6.27, 2.09, 11.12], [4.18, 8.36, 11.13], [6.27, 2.09, 13.22], [6.27, 0.0, 13.22], [4.18, 2.09, 13.22], [4.18, 2.09, 15.31], [6.27, 0.0, 15.31], [6.27, 2.09, 15.31], [4.18, 0.0, 15.31], [6.27, 2.09, 17.4], [6.27, 0.0, 17.4], [4.18, 2.09, 17.4], [4.18, 2.09, 19.49], [6.27, 0.0, 19.49], [6.27, 2.09, 19.49], [4.18, 0.0, 19.49], [6.29, 2.04, 21.58], [6.26, 8.33, 21.62], [4.21, 2.08, 21.62], [4.24, 2.09, 23.72], [6.27, 8.31, 23.72], [6.33, 2.03, 23.72], [4.18, 0.0, 23.8], [6.61, 1.97, 25.81], [6.4, 8.25, 25.87], [4.3, 2.22, 25.87], [4.18, 6.27, 6.89], [6.27, 4.18, 6.89], [6.27, 6.27, 6.92], [4.18, 4.18, 6.68], [6.27, 6.27, 9.02], [6.27, 4.18, 9.02], [4.18, 6.27, 9.02], [4.18, 6.27, 11.12], [6.27, 4.18, 11.12], [6.27, 6.27, 11.12], [4.18, 4.18, 11.13], [6.27, 6.27, 13.22], [6.27, 4.18, 13.22], [4.18, 6.27, 13.22], [4.18, 6.27, 15.31], [6.27, 4.18, 15.31], [6.27, 6.27, 15.31], [4.18, 4.18, 15.31], [6.27, 6.27, 17.4], [6.27, 4.18, 17.4], [4.18, 6.27, 17.4], [4.18, 6.27, 19.49], [6.27, 4.18, 19.49], [6.27, 6.27, 19.49], [4.18, 4.18, 19.49], [6.23, 6.26, 21.58], [6.26, 4.15, 21.6], [4.15, 6.28, 21.62], [4.13, 6.28, 23.72], [6.29, 4.12, 23.64], [6.21, 6.22, 23.72], [4.18, 4.18, 23.74], [6.16, 5.94, 25.8], [6.45, 3.99, 25.74], [4.07, 6.16, 25.88], [1.67, 0.83, 38.12], [0.86, 6.81, 38.06], [0.84, 6.71, 35.65], [1.68, 0.86, 35.79], [1.67, 0.86, 33.19], [0.83, 6.71, 33.19], [0.87, 6.65, 30.71], [1.66, 0.84, 30.71], [1.7, 0.55, 28.34], [1.37, 6.38, 28.07], [3.35, 5.85, 38.12], [2.53, 3.46, 38.06], [2.51, 3.36, 35.65], [3.35, 5.88, 35.79], [3.34, 5.88, 33.19], [2.51, 3.37, 33.19], [2.45, 3.33, 30.71], [3.37, 5.87, 30.71], [3.64, 5.9, 28.35], [2.21, 2.82, 28.07], [6.69, 7.52, 38.12], [5.88, 5.14, 38.06], [5.85, 5.03, 35.65], [6.69, 7.55, 35.79], [6.69, 7.55, 33.19], [5.85, 5.04, 33.19], [5.91, 5.06, 30.71], [6.69, 7.58, 30.71], [6.67, 7.83, 28.34], [6.17, 5.56, 28.07], [0.0, 4.18, 38.12], [7.55, 1.79, 38.06], [7.53, 1.69, 35.65], [0.0, 4.21, 35.79], [8.36, 4.2, 33.19], [7.52, 1.69, 33.19], [7.49, 1.75, 30.71], [0.0, 4.2, 30.4], [0.01, 4.2, 28.01], [7.0, 1.97, 28.07], [5.02, 2.5, 38.12], [4.2, 0.12, 38.06], [4.18, 0.02, 35.65], [5.02, 2.54, 35.79], [5.02, 2.53, 33.19], [4.18, 0.02, 33.19], [4.18, 0.02, 30.84], [5.0, 2.54, 30.7], [4.72, 2.48, 28.33], [4.19, 0.02, 28.4]], "relaxed_positions_A": [[8.36, 2.09, 6.89], [2.09, 8.36, 6.89], [2.08, 2.09, 6.92], [8.36, 8.36, 6.68], [2.09, 2.09, 9.02], [2.09, 8.36, 9.02], [8.36, 2.09, 9.02], [8.36, 2.09, 11.12], [2.09, 8.36, 11.12], [2.09, 2.09, 11.12], [8.36, 8.36, 11.13], [2.09, 2.09, 13.22], [2.09, 0.0, 13.22], [0.0, 2.09, 13.22], [0.0, 2.09, 15.31], [2.09, 0.0, 15.31], [2.09, 2.09, 15.31], [0.0, 0.0, 15.31], [2.09, 2.09, 17.4], [2.09, 0.0, 17.4], [0.0, 2.09, 17.4], [0.0, 2.09, 19.49], [2.09, 0.0, 19.49], [2.09, 2.09, 19.49], [0.0, 0.0, 19.49], [2.15, 2.11, 21.59], [2.1, 0.04, 21.6], [0.03, 2.08, 21.58], [0.07, 2.1, 23.64], [2.1, 0.06, 23.74], [2.16, 2.15, 23.7], [0.0, 0.0, 23.73], [2.23, 2.45, 25.81], [1.99, 0.12, 25.85], [0.22, 2.27, 25.71], [8.36, 6.27, 6.89], [2.09, 4.18, 6.89], [2.08, 6.27, 6.92], [8.36, 4.18, 6.68], [2.09, 6.27, 9.02], [2.09, 4.18, 9.02], [8.36, 6.27, 9.02], [8.36, 6.27, 11.12], [2.09, 4.18, 11.12], [2.09, 6.27, 11.12], [8.36, 4.18, 11.13], [2.09, 6.27, 13.22], [2.09, 4.18, 13.22], [0.0, 6.27, 13.22], [0.0, 6.27, 15.31], [2.09, 4.18, 15.31], [2.09, 6.27, 15.31], [0.0, 4.18, 15.31], [2.09, 6.27, 17.4], [2.09, 4.18, 17.4], [0.0, 6.27, 17.4], [0.0, 6.27, 19.49], [2.09, 4.18, 19.49], [2.09, 6.27, 19.49], [0.0, 4.18, 19.49], [2.07, 6.33, 21.59], [2.11, 4.21, 21.58], [8.33, 6.29, 21.59], [8.3, 6.26, 23.65], [2.08, 4.25, 23.64], [2.03, 6.34, 23.7], [0.0, 4.18, 23.56], [1.73, 6.41, 25.81], [1.92, 4.4, 25.71], [8.15, 6.1, 25.71], [4.18, 2.09, 6.89], [6.27, 8.36, 6.89], [6.27, 2.09, 6.92], [4.18, 8.36, 6.68], [6.27, 2.09, 9.02], [6.27, 8.36, 9.02], [4.18, 2.09, 9.02], [4.18, 2.09, 11.12], [6.27, 8.36, 11.12], [6.27, 2.09, 11.12], [4.18, 8.36, 11.13], [6.27, 2.09, 13.22], [6.27, 0.0, 13.22], [4.18, 2.09, 13.22], [4.18, 2.09, 15.31], [6.27, 0.0, 15.31], [6.27, 2.09, 15.31], [4.18, 0.0, 15.31], [6.27, 2.09, 17.4], [6.27, 0.0, 17.4], [4.18, 2.09, 17.4], [4.18, 2.09, 19.49], [6.27, 0.0, 19.49], [6.27, 2.09, 19.49], [4.18, 0.0, 19.49], [6.29, 2.04, 21.59], [6.26, 8.33, 21.6], [4.22, 2.08, 21.6], [4.24, 2.09, 23.74], [6.27, 8.3, 23.74], [6.33, 2.02, 23.7], [4.18, 0.0, 23.78], [6.64, 1.95, 25.81], [6.38, 8.25, 25.85], [4.3, 2.2, 25.85], [4.18, 6.27, 6.89], [6.27, 4.18, 6.89], [6.27, 6.27, 6.92], [4.18, 4.18, 6.68], [6.27, 6.27, 9.02], [6.27, 4.18, 9.02], [4.18, 6.27, 9.02], [4.18, 6.27, 11.12], [6.27, 4.18, 11.12], [6.27, 6.27, 11.12], [4.18, 4.18, 11.13], [6.27, 6.27, 13.22], [6.27, 4.18, 13.22], [4.18, 6.27, 13.22], [4.18, 6.27, 15.31], [6.27, 4.18, 15.31], [6.27, 6.27, 15.31], [4.18, 4.18, 15.31], [6.27, 6.27, 17.4], [6.27, 4.18, 17.4], [4.18, 6.27, 17.4], [4.18, 6.27, 19.49], [6.27, 4.18, 19.49], [6.27, 6.27, 19.49], [4.18, 4.18, 19.49], [6.22, 6.25, 21.59], [6.26, 4.15, 21.59], [4.15, 6.28, 21.6], [4.12, 6.28, 23.74], [6.29, 4.12, 23.65], [6.21, 6.22, 23.7], [4.18, 4.18, 23.73], [6.13, 5.92, 25.81], [6.45, 3.97, 25.71], [4.07, 6.17, 25.85], [1.68, 0.82, 38.23], [0.87, 6.79, 38.17], [0.84, 6.69, 35.76], [1.68, 0.85, 35.9], [1.68, 0.84, 33.29], [0.84, 6.7, 33.29], [0.87, 6.67, 30.75], [1.67, 0.86, 30.79], [1.72, 0.63, 28.36], [1.24, 6.45, 28.07], [3.35, 5.83, 38.23], [2.54, 3.45, 38.17], [2.52, 3.34, 35.76], [3.36, 5.86, 35.9], [3.35, 5.86, 33.29], [2.51, 3.35, 33.29], [2.49, 3.33, 30.76], [3.33, 5.85, 30.79], [3.57, 5.91, 28.36], [2.27, 2.94, 28.06], [6.7, 7.51, 38.23], [5.88, 5.12, 38.17], [5.86, 5.02, 35.76], [6.7, 7.54, 35.9], [6.7, 7.53, 33.29], [5.86, 5.02, 33.29], [5.88, 5.05, 30.75], [6.7, 7.52, 30.79], [6.66, 7.75, 28.36], [6.1, 5.43, 28.06], [0.01, 4.16, 38.23], [7.56, 1.77, 38.17], [7.53, 1.67, 35.76], [0.01, 4.19, 35.9], [8.37, 4.19, 33.29], [7.53, 1.68, 33.29], [7.51, 1.7, 30.75], [0.01, 4.19, 30.51], [0.01, 4.19, 28.04], [7.12, 1.92, 28.06], [5.03, 2.49, 38.23], [4.21, 0.1, 38.17], [4.19, -0.0, 35.76], [5.03, 2.52, 35.9], [5.02, 2.51, 33.29], [4.19, 0.01, 33.29], [4.18, 0.01, 30.86], [5.04, 2.53, 30.78], [4.8, 2.48, 28.36], [4.19, 0.01, 28.39]], "largest_force_eV_per_A": 0.04}, "run_times": ["structure search with the learned potential PET-MAD and D3 (190 atoms): 299 s on 16 vCPUs (Intel Xeon).", "r²SCAN+rVV10 potentials and edges of a bulk crystal in our DFT code (7 atoms): 17 s on 16 vCPUs (Intel Xeon).", "HSE06 band edges of a bulk crystal in our DFT code (7 atoms): 4 s on 16 vCPUs (Intel Xeon).", "r²SCAN+rVV10 relaxation of a slab in our DFT code, 4 runs (50 to 190 atoms): 200 to 4,068 s each on 16 vCPUs (AMD EPYC).", "r²SCAN+rVV10 single point of a slab in our DFT code, 3 runs (50 to 190 atoms): 87 to 2,863 s each on 16 vCPUs (AMD EPYC, Intel Xeon).", "r²SCAN+rVV10 relaxation of a slab in our DFT code, 2 runs (140 atoms): 75 to 79 s each on 16 vCPUs (AMD EPYC, Intel Xeon).", "r²SCAN+rVV10 single point of a slab in our DFT code, 2 runs (140 atoms): 95 to 97 s each on 16 vCPUs (AMD EPYC, Intel Xeon)."]}